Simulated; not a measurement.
{"material": "P-31m Ta₂N(0001) on P2₁/c La₂Si₂O₇(001)", "family": "metals on semiconductors and insulators", "design": {"substrate": "La2Si2O7", "film": "Ta2N", "fit": 1}, "method": "One abrupt interface between two stoichiometric slabs in vacuum, at 0 K, with the film strained to the substrate. Indices are on the axes of each space group's standard setting. Each crystal was relaxed beforehand in r²SCAN+rVV10 in VASP. The learned potential PET-MAD ranked its faces and endings, and with D3 chose the arrangement, and but for magnetic metals and some other magnets set the film's thinning and inner displacements and each slab's far face, which DFT holds as they are. r²SCAN+rVV10 in our DFT code (PAW, 480 eV, dipole correction) relaxed up to 6 Å on each side of the interface, and the same atoms of each slab alone, for up to three pairs of endings. The values are those of the pair with the highest work of separation less the cost of its two cuts, which is the potential's less what the bare slabs gain in DFT. Band edges are those of the unstrained bulk crystals in HSE06, plus any spin–orbit shift from r²SCAN in VASP, lined up by the atoms' potentials in each slab's middle, and followed to the interface along any field there.", "check_against_measurements": {"summary": "The barriers were compared with published measurements on 249 pairs, whatever face was measured and with a pair's two barriers related by its measured gap, and were 0.45 eV off for electrons and 0.53 for holes (root mean square), with the largest misses on wide gaps. Their differences between two substrates under one metal beat predicting none, though for electrons only narrowly without the gaps of over 5 eV, but those between two metals on one substrate didn't: they were 0.44 eV off against 0.38, though 70% of those measured at 0.2 eV or more had the right sign. The works were compared with those of 62 pairs, mostly from liquid drops on ceramics or glass and then raised by 28% (the median by which the solid metals' calculated surface energies exceed their liquids' measured surface tensions), and were 0.76 J/m² too high on average, most of all on nitrides, SiC and diamond, and their differences were worse than predicting none (1.04 against 0.54 J/m²). The dipole is unchecked. Where two metals' barriers were calculated to differ by 0.65 eV or more, the measured difference was typically a third of that, so a ranking of metals is the calculation's, and may not hold in real contacts. The 25 electron barriers that were calculated at 0.6 eV or less, with 1.5 eV or more for holes, were 0.5 eV too low on average. About a fifth of the library was added after this comparison: most of its magnets, ordered alloys and semimetals, every crystal of over 24 atoms, and those with Pr, Nd or a noble gas. Eleven electron barriers with those metals, seven of them Cr's, were then 0.77 eV off, or 0.43 without Cr on BN, which was 2.2 eV too low. Three more were stopped unfinished.", "properties": {"electron barrier": {"bar": "missed, with an error in a change of substrate of 0.63 eV, against a bar of 0.40 and 1.31 for predicting no change", "least_change_taken_as_resolved": "0.65 eV"}, "hole barrier": {"bar": "missed, with an error in a change of substrate of 0.80 eV, against a bar of 0.40 and 1.71 for predicting no change", "least_change_taken_as_resolved": "0.8 eV"}}, "failed": {"a barrier's change between two metals on one substrate": "an error of 0.44 eV, against a bar of 0.40 and 0.38 for predicting no change", "work of separation": "an error in a change of 1.04 J/m², against a bar of 0.45 and 0.54 for predicting no change"}}, "known_limit": "Against measurements of liquid metals on crystals with a gap, this method's works of separation did worse than predicting no change. They are those of ideal, clean faces, and can be many times the measured ones, above all on diamond, SiC and nitrides.", "warnings": ["Only those faces of La₂Si₂O₇ that have small cells were tried, so it may have one of lower energy.", "Nothing tests how far the two crystals would react in time, or whether this interface could be grown. Other faces, endings or oxygen contents can give very different values."], "substrate": {"formula": "La2Si2O7", "space_group": "P2_1/c", "lattice_lengths_A": [5.424, 8.746, 14.177], "face": "(001)", "cells_in_the_ending": 1, "outer_planes_before_relaxing": "LaO₂, SiO at 0.9 Å, LaO₂ at 2.1 Å, O₂ at 2.4 Å", "on_the_relaxed_bare_face": "each element's outermost atom lies at a depth of 0.0 Å for O, 1.0 Å for La and 1.1 Å for Si", "hse06_gap_eV": 6.95, "r2scan_rvv10_gap_without_spin_orbit_coupling_eV": 5.57, "spin_orbit_coupling_included": true, "bare_ionisation_energy_eV": 7.42, "bare_electron_affinity_eV": 0.47}, "film": {"formula": "Ta2N", "space_group": "P-31m", "lattice_lengths_A": [5.279, 5.279, 4.923], "face": "(0001)", "cells_in_the_ending": 1, "outer_planes_before_relaxing": "Ta₃, N at 1.2 Å, Ta₃ at 2.4 Å", "on_the_relaxed_bare_face": "each element's outermost atom lies at a depth of 0.0 Å for Ta and 1.2 Å for N", "note": "The lattice lengths are the unstrained crystal's, and the bare levels the strained film's.", "bare_work_function_eV": 4.96}, "fit": "2 cells of Ta₂N(0001) on 1 of La₂Si₂O₇(001), with [11-20] along [100], in 47.4 Å² and 120 atoms; the film is strained by +2.8% and −4.3% in the plane and +1.3% along its normal", "values": {"electron_barrier_eV": 2.52, "hole_barrier_eV": 4.42, "work_of_separation_J_per_m2": 1.97, "shortest_distance_across_A": 2.05, "interface_dipole_eV": 1.97}, "standard_errors": {}, "definitions": {"electron_barrier_eV": "The substrate's conduction edge less the Fermi level.", "hole_barrier_eV": "The Fermi level less the substrate's valence edge.", "work_of_separation_J_per_m2": "The energy to part the interface into two relaxed slabs, with the film still strained.", "shortest_distance_across_A": "The shortest distance between an atom of the substrate and one of the film.", "interface_dipole_eV": "How far joining raises the film's levels against the substrate's, from where a common vacuum level puts them."}, "search": ["the learned potential PET-MAD, with D3's dispersion, relaxed 128 placings of 6 pairs of endings, and has a work of separation of 2.12 J/m² for this one", "La₂Si₂O₇ ends, before relaxing and in one cell of its face, in LaO₂, SiO at 0.9 Å, LaO₂ at 2.1 Å, O₂ at 2.4 Å", "Ta₂N ends, before relaxing and in one cell of its face, in Ta₃, N at 1.2 Å, Ta₃ at 2.4 Å"], "other_endings": ["in the same DFT with Ta₂N ending in N, Ta₃ at 1.2 Å, N at 2.5 Å (the cut goes through a plane of N₂, and leaves it partly filled, with N), which ranks 0.34 J/m² behind: electron barrier 2.28 eV, hole barrier 4.67 eV, dipole +2.11 eV and work of separation 1.39 J/m², with a bare work function of 4.86 eV for Ta₂N and Ta–O nearest across (its joined cell's furthest atom, of O, moved 0.61 Å)", "in the same DFT with La₂Si₂O₇ ending in LaO, O at 0.4 Å, SiO at 1.2 Å, LaO₂ at 2.4 Å, which ranks 0.48 J/m² behind: electron barrier 2.86 eV, hole barrier 4.08 eV, dipole +2.54 eV and work of separation 1.60 J/m², with a bare ionisation energy of 6.51 eV for La₂Si₂O₇ and Ta–O nearest across (its joined cell's furthest atom, of O, moved 0.72 Å)"], "bonding": "shortest distance across 2.05 Å (Ta–O, the film's atom first); contacts within 1.17 times their covalent radii and 0.7 Å of both atoms' shortest: Ta–O 6.3 per nm² at 2.05–2.16 Å, Ta–La 6.3 per nm² at 2.91–4.27 Å", "structure": {"cell_A": [[5.424, 0.0, 0.0], [0.0, 8.746, 0.0], [0.0, 0.0, 48.0]], "symbols": "O O La Si O O La O O O Si Si O O O La O O Si La O O O O La Si O O La O O O Si Si O O O La O O Si La O O O O La Si O O La O O O Si Si O O O La O O Si La O O N N Ta Ta Ta N Ta Ta Ta N N Ta Ta Ta N Ta Ta Ta N N Ta Ta Ta N Ta Ta Ta N N Ta Ta Ta N Ta Ta Ta N N Ta Ta Ta N Ta Ta Ta N N Ta Ta Ta N Ta Ta Ta", "substrate_atoms": 66, "positions_from_the_learned_potential_A": [[0.54, 3.92, 7.17], [3.5, 3.25, 6.55], [1.68, 2.15, 7.09], [4.41, 4.22, 7.49], [4.05, 5.78, 7.53], [1.25, 6.98, 8.7], [4.32, 7.54, 8.78], [0.1, 1.23, 8.76], [4.15, 3.62, 9.04], [2.94, 1.24, 8.99], [4.28, 2.06, 9.46], [1.47, 6.64, 10.24], [2.85, 7.35, 10.74], [1.41, 5.08, 10.71], [0.22, 7.45, 10.97], [1.46, 0.93, 11.01], [4.53, 1.91, 11.05], [1.96, 2.87, 12.14], [1.58, 4.43, 12.2], [4.2, 7.08, 12.89], [2.81, 5.11, 13.02], [0.22, 4.67, 13.08], [2.73, 0.29, 13.18], [0.14, 0.74, 13.24], [4.17, 2.7, 13.37], [1.37, 0.06, 14.06], [0.98, 7.25, 14.12], [3.78, 6.43, 15.19], [1.49, 5.32, 15.24], [2.77, 3.1, 15.38], [1.54, 0.69, 15.55], [0.18, 3.02, 15.63], [1.55, 2.23, 16.06], [4.07, 6.52, 16.77], [0.01, 5.73, 17.19], [4.07, 8.06, 17.28], [2.84, 5.65, 17.45], [4.12, 3.43, 17.59], [1.83, 2.32, 17.64], [4.63, 1.5, 18.71], [4.24, 8.68, 18.77], [1.44, 6.04, 19.46], [0.05, 8.01, 19.58], [2.88, 8.45, 19.65], [5.39, 4.08, 19.75], [2.8, 3.64, 19.81], [1.41, 1.67, 19.94], [4.04, 4.29, 20.64], [3.65, 5.85, 20.74], [1.0, 6.67, 21.74], [4.2, 7.84, 21.76], [0.03, 1.28, 21.93], [4.19, 3.63, 22.13], [2.86, 1.33, 22.4], [4.26, 2.11, 22.7], [1.31, 6.6, 23.3], [2.75, 7.26, 23.67], [1.1, 5.05, 23.81], [0.24, 7.65, 24.0], [1.38, 1.16, 24.4], [4.65, 1.97, 24.26], [1.74, 3.16, 25.69], [1.06, 4.61, 25.4], [4.02, 7.02, 25.65], [1.94, 5.83, 26.04], [4.92, 4.71, 25.87], [3.88, 5.79, 41.45], [1.16, 4.33, 41.45], [0.25, 2.88, 40.41], [0.19, 5.77, 40.52], [2.9, 4.36, 40.52], [1.08, 7.25, 39.22], [1.99, 2.88, 38.06], [4.7, 4.34, 38.01], [1.98, 5.79, 38.01], [3.78, 5.81, 36.77], [1.07, 4.32, 36.77], [0.14, 2.88, 35.48], [0.15, 5.79, 35.52], [2.86, 4.34, 35.51], [1.05, 7.25, 34.28], [1.98, 2.88, 33.05], [4.68, 4.32, 33.02], [1.94, 5.77, 33.05], [3.72, 5.79, 31.81], [1.06, 4.28, 31.75], [0.17, 2.85, 30.39], [0.11, 5.77, 30.61], [2.87, 4.33, 30.46], [0.99, 7.25, 29.39], [1.97, 2.85, 27.79], [4.68, 4.36, 27.87], [1.85, 5.85, 28.08], [1.17, 1.42, 41.45], [3.88, 8.71, 41.45], [2.97, 7.25, 40.41], [2.9, 1.4, 40.52], [0.19, 8.74, 40.52], [3.79, 2.88, 39.22], [4.7, 7.25, 38.06], [1.98, 8.71, 38.01], [4.69, 1.42, 38.01], [1.07, 1.44, 36.77], [3.78, 8.69, 36.77], [2.85, 7.25, 35.48], [2.86, 1.42, 35.52], [0.15, 8.71, 35.51], [3.77, 2.88, 34.28], [4.65, 7.24, 33.09], [1.93, 8.72, 33.05], [4.67, 1.43, 33.03], [1.07, 1.46, 31.77], [3.72, 8.72, 31.82], [2.76, 7.26, 30.6], [2.88, 1.44, 30.45], [0.11, 8.71, 30.62], [3.75, 2.91, 29.19], [4.43, 7.26, 28.44], [1.77, 0.09, 28.14], [4.58, 1.36, 27.95]], "relaxed_positions_A": [[0.54, 3.92, 7.17], [3.5, 3.25, 6.55], [1.68, 2.15, 7.09], [4.41, 4.22, 7.49], [4.05, 5.78, 7.53], [1.25, 6.98, 8.7], [4.32, 7.54, 8.78], [0.1, 1.23, 8.76], [4.15, 3.62, 9.04], [2.94, 1.24, 8.99], [4.28, 2.06, 9.46], [1.47, 6.64, 10.24], [2.85, 7.35, 10.74], [1.41, 5.08, 10.71], [0.22, 7.45, 10.97], [1.46, 0.93, 11.01], [4.53, 1.91, 11.05], [1.96, 2.87, 12.14], [1.58, 4.43, 12.2], [4.2, 7.08, 12.89], [2.81, 5.11, 13.02], [0.22, 4.67, 13.08], [2.73, 0.29, 13.18], [0.14, 0.74, 13.24], [4.17, 2.7, 13.37], [1.37, 0.06, 14.06], [0.98, 7.25, 14.12], [3.78, 6.43, 15.19], [1.49, 5.32, 15.24], [2.77, 3.1, 15.38], [1.54, 0.69, 15.55], [0.18, 3.02, 15.63], [1.55, 2.23, 16.06], [4.07, 6.52, 16.77], [0.01, 5.73, 17.19], [4.07, 8.06, 17.28], [2.84, 5.65, 17.45], [4.12, 3.43, 17.59], [1.83, 2.32, 17.64], [4.63, 1.5, 18.71], [4.24, 8.68, 18.77], [1.44, 6.04, 19.46], [0.05, 8.01, 19.58], [2.88, 8.45, 19.65], [5.39, 4.08, 19.75], [2.8, 3.64, 19.81], [1.41, 1.67, 19.94], [4.04, 4.3, 20.65], [3.64, 5.86, 20.71], [0.97, 6.62, 21.72], [4.2, 7.84, 21.77], [0.0, 1.29, 21.88], [4.19, 3.66, 22.14], [2.84, 1.35, 22.39], [4.26, 2.13, 22.68], [1.3, 6.58, 23.29], [2.74, 7.24, 23.65], [1.11, 5.04, 23.84], [0.21, 7.63, 23.96], [1.38, 1.17, 24.38], [4.67, 1.98, 24.24], [1.73, 3.14, 25.74], [1.06, 4.58, 25.42], [4.03, 6.9, 25.61], [1.93, 5.79, 26.1], [4.93, 4.67, 25.93], [3.89, 5.79, 41.49], [1.18, 4.34, 41.49], [0.27, 2.88, 40.44], [0.2, 5.78, 40.56], [2.91, 4.36, 40.56], [1.09, 7.26, 39.26], [2.0, 2.88, 38.1], [4.71, 4.34, 38.05], [2.0, 5.79, 38.05], [3.79, 5.82, 36.81], [1.08, 4.32, 36.81], [0.15, 2.88, 35.52], [0.16, 5.79, 35.55], [2.87, 4.34, 35.55], [1.07, 7.25, 34.31], [1.93, 2.88, 33.11], [4.64, 4.32, 33.06], [1.92, 5.78, 33.07], [3.71, 5.79, 31.85], [1.05, 4.28, 31.8], [0.16, 2.88, 30.45], [0.08, 5.77, 30.65], [2.84, 4.33, 30.49], [0.98, 7.24, 29.43], [1.91, 2.81, 27.87], [4.66, 4.36, 27.94], [1.82, 5.84, 28.14], [1.18, 1.42, 41.49], [3.89, 8.71, 41.49], [2.98, 7.25, 40.44], [2.92, 1.4, 40.56], [0.2, 8.74, 40.56], [3.81, 2.88, 39.26], [4.71, 7.25, 38.1], [2.0, 8.71, 38.05], [4.71, 1.42, 38.05], [1.08, 1.44, 36.81], [3.79, 8.69, 36.81], [2.87, 7.25, 35.52], [2.87, 1.42, 35.55], [0.16, 8.71, 35.55], [3.78, 2.88, 34.31], [4.62, 7.26, 33.13], [1.92, 8.73, 33.07], [4.65, 1.43, 33.06], [1.04, 1.47, 31.8], [3.72, 8.71, 31.84], [2.76, 7.25, 30.65], [2.86, 1.44, 30.51], [0.11, 8.71, 30.64], [3.74, 2.91, 29.23], [4.41, 7.25, 28.47], [1.82, 0.08, 28.2], [4.62, 1.35, 28.05]], "largest_force_eV_per_A": 0.053}, "run_times": ["structure search with the learned potential PET-MAD and D3 (120 atoms): 734 s on 16 vCPUs (AMD EPYC).", "r²SCAN+rVV10 potentials and edges of a bulk crystal in our DFT code (44 atoms): 11 s on 16 vCPUs (AMD EPYC).", "HSE06 band edges of a bulk crystal in our DFT code (44 atoms): 19 s on 60 vCPUs (AMD EPYC).", "r²SCAN+rVV10 relaxation of a slab in our DFT code, 7 runs (54 to 120 atoms): 59 to 474 s each on 16 vCPUs (AMD EPYC, Intel Xeon).", "r²SCAN+rVV10 single point of a slab in our DFT code, 7 runs (54 to 120 atoms): 42 to 212 s each on 16 vCPUs (AMD EPYC)."]}